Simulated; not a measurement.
{"reaction": "MoH2Cp2 + SiHCl3 → MoH(SiCl3)Cp2 + H2", "what": "Silylation in the gas: the SiCl3 of SiHCl3 takes the place of H on Mo, and that leaves with its H.", "abbreviations": {"Cp": "cyclopentadienyl, C5H5"}, "about": "One reaction of two uncharged molecules in the gas. The first is a precursor for atomic layer or chemical vapour deposition, a fragment of one or the product of its earlier exchanges, and the other a co-reactant, etchant, by-product or radical that it may meet. Such reactions run where doses overlap, and are only analogues of those on a surface. The reaction was listed by rule, so the same pair may react faster in another way, and its molecules may never have been made. Each is taken as a monomer, though some, such as BH3 and many of Al's, dimerise. Formulas show which atoms are joined, and no multiple bonds.", "method": {"program": "PySCF 2.15.1, in Gaussian basis sets with density fitting. Elements beyond Kr have scalar-relativistic core potentials, and lighter ones no relativity.", "search": "The learned potential OrbMol-v2 searched each molecule's shapes, conformers and spins. It sought the path from random guesses with the bonds half made, and by drawing the free molecules together, and followed each saddle down on both sides. Isomers of one complex are taken to interconvert freely.", "structures": "The lowest few forms of each molecule and the lowest path's saddles were relaxed in ωB97X-D3(BJ), in def2-TZVP with def2-SVP on C and H. So were that path's intermediates, and the reactants' complex and the deepest one where the potential binds them by over 34 kJ/mol, in one whole spin. That functional also gave the harmonic vibrations (by finite differences), the dipoles, the Mayer bond orders and the Hirshfeld charges, whose free atoms are spherical, spin-restricted Hartree–Fock ones.", "energies": "Single points on those structures in def2-TZVPD, with no counterpoise correction. ωB97M-V is the main method, and each molecule has the spin that is lowest in it. Open shells are unrestricted, and so is a singlet saddle, pair's complex or molecule with a partly filled d shell, where ωB97X-D3(BJ) finds that lower. Those states were tested for stability only in that functional, from which the others start. The d⁰ molecules of Cr, Ru and Os were tested too, unless a doubt says otherwise, but are taken as open shells only where all four functionals prefer that by 8 kJ/mol or more, since exact exchange favours it. Other singlet molecules are restricted and untested. r²SCAN has no exact exchange, and usually puts barriers too low. Spin–orbit coupling is left out, but for the levels of free O, OH and halogen atoms, which are from separate first-order PBE0 runs in our DFT code.", "thermal_terms": "Ideal gases at 1 bar, of rigid rotors with unscaled harmonic vibrations, each in one conformer. The entropy of modes under about 100 cm⁻¹ is damped by Grimme's formula. All the methods share these terms.", "rates": "Transition-state theory from the free reactants over each saddle, with Eckart's tunnelling. That is in series with their meeting, as hard spheres 5 Å across, and with the products' parting, by detailed balance with such a meeting (or for a single product, with its falling apart at kT/h). They're forward rates, in the limit of high pressure, with any complex in a steady state. An error of 10 kJ/mol changes one eightfold at 300 °C. The shared entropies' error can be tenfold too, and isn't in the spread."}, "known_errors": ["Against measurements on small molecules, ωB97M-V missed three of our five marks. Its reaction enthalpies are off by 7 kJ/mol on average (8%) in 27 cases with no transition metal, which passed, and by 20 (24%) in 14 with one, which missed. Its 16 rates of abstraction are off threefold on average, which passed. Its 12 other rates are off twentyfold, and their changes between like cases by 106%, which missed. The worst are its only two of transition metals: Ti(NMe2)4 with NH3 is ten million times too slow, for no known reason, and Fe(CO)4 with H2, which changes spin, 20,000 times too fast. Its 20 activation energies are off by 7 kJ/mol (42%), which missed. In that order CCSD(T), which lacks that Ti case, is off by 6%, 16%, elevenfold, eightfold and 21%. Four more cases have no calculated rate. Nearly all the rates are of silanes and germanes, and none is of Mo, W, Ru, Rh or Ir, nor of an exchange between centres, a silylation, an addition to an oxo or a transfer of O.", "In 47 random cases with a rate, most of them small, a separate search from other random starts gave one over ten times higher in 1 (2%), by 300,000 times, and over ten times lower in 2.", "DFT refines only the potential's lowest saddle for a stage, unless that fails. "], "molecules": {"MoH2Cp2": {"spin": "singlet", "reacting_bonds": ["Mo–H 1.67 Å, order 0.84"], "charges_e": ["Mo +0.35"], "dipole_D": 1.38, "symmetry_number": 2}, "SiHCl3": {"spin": "singlet", "reacting_bonds": ["H–Si 1.47 Å, order 0.94"], "dipole_D": 0.83, "symmetry_number": 3}, "MoH(SiCl3)Cp2": {"spin": "singlet", "reacting_bonds": ["Mo–Si 2.45 Å, order 0.93"], "charges_e": ["Mo +0.32"], "dipole_D": 6.89, "symmetry_number": 1}, "H2": {"spin": "singlet", "reacting_bonds": ["H–H 0.76 Å, order 1.00"], "dipole_D": 0.0, "symmetry_number": 2}}, "reaction_enthalpy_at_298_K_kJ_mol": {"ωB97M-V": -77.2, "PW6B95-D3(BJ)": -84.0, "PBE0-D3(BJ)": -77.9, "r²SCAN-D4": -64.8, "range": "19.2 kJ/mol, 25% of their mean size", "signs": "agree"}, "of_which_zero_point_kJ_mol": -12.2, "reaction_entropy_at_298_K_J_mol_K": -57.6, "ωB97M-V_reaction_free_energy_at_1_bar_kJ_mol": {"100 °C": -55.2, "200 °C": -49.3, "300 °C": -43.6, "400 °C": -38.1}, "paths": [{"whole_spin": "singlet", "tries": 232, "path": "The lowest found. A lower one may exist.", "stages": [{"saddle_between": "the reactants' complex and the products' complex, by descents in DFT", "imaginary_mode_cm-1": "457i", "enthalpy_over_the_free_reactants_at_298_K_kJ_mol": {"ωB97M-V": 148.3, "PW6B95-D3(BJ)": 133.4, "PBE0-D3(BJ)": 139.2, "r²SCAN-D4": 144.2, "range": "14.9 kJ/mol, 11% of their mean size", "signs": "agree"}, "of_which_zero_point_kJ_mol": -8.0, "entropy_at_298_K_J_mol_K": -159.3, "parting": ["Mo–H 2.43 Å, order 0.12", "H–Si 2.74 Å, order 0.00"], "forming": ["Mo–Si 2.44 Å, order 0.94", "H–H 0.77 Å, order 0.86"], "other_bonds_between_the_two": ["H–Si 1.87 Å, order 0.28"], "charge_on_the_first_reactants_atoms_e": 0.23, "structure_Å": "Mo 0.00 0.00 0.00; C -2.17 0.11 -0.82; H -2.51 0.77 -1.61; C -2.23 0.38 0.58; H -2.58 1.31 1.03; C -1.81 -0.79 1.26; H -1.74 -0.90 2.34; C -1.44 -1.77 0.29; H -1.09 -2.78 0.51; C -1.69 -1.22 -0.99; H -1.53 -1.72 -1.94; C 1.05 -1.02 2.44; H 0.57 -1.15 3.41; C 1.37 -2.01 1.55; H 1.18 -3.07 1.67; C 1.87 -1.37 0.33; H 2.31 -1.90 -0.51; C 2.09 0.02 0.62; H 2.70 0.70 0.03; C 1.37 0.29 1.83; H 1.41 1.22 2.39; H 0.64 -0.41 -1.52; H 0.29 2.35 0.53; Cl -1.01 3.08 -2.05; Si 0.08 1.30 -2.07; H 0.95 2.57 0.20; Cl -0.58 0.42 -3.82; Cl 2.00 1.97 -2.49"}]}], "rates": {"°C": [100, 200, 300, 400], "log10_rate_constant_cm3_per_molecule_and_s": {"ωB97M-V": [-35.5, -30.9, -27.9, -25.7], "PW6B95-D3(BJ)": [-33.4, -29.3, -26.5, -24.6], "PBE0-D3(BJ)": [-34.2, -29.9, -27.1, -25.0], "r²SCAN-D4": [-34.9, -30.5, -27.5, -25.4], "range": [2.1, 1.6, 1.4, 1.1]}, "ωB97M-V_log10_chance_per_collision": [-25.9, -21.4, -18.4, -16.2], "ωB97M-V_limited_at_300_°C_by": "a saddle", "ωB97M-V_tunnelling_factor_at_the_highest_saddle": [1.1, 1.1, 1.1, 1.0]}, "doubts": ["Some of these results are doubtful; see the notes after them."], "notes_on_the_results": {"doubts": ["On the potential the singlet saddle's descent towards the reactants stops in a strained form, about 69 kJ/mol over them. The way between the two wasn't sought, so the barrier may be higher."]}, "run_times": ["search over shapes, conformers and spins, with the learned potential OrbMol-v2, 3 runs (2 to 23 atoms): 12 to 127 s each on 4 vCPUs (AMD EPYC, Intel Xeon).", "ωB97X-D3(BJ) relaxations and vibrations, and single points in four functionals, in PySCF, 2 runs (5 to 23 atoms): 83 to 2,501 s each on 8 vCPUs (AMD EPYC, Intel Xeon).", "search over shapes, conformers and spins, with the learned potential OrbMol-v2 (26 atoms): 237 s on 16 vCPUs (AMD EPYC).", "ωB97X-D3(BJ) relaxations and vibrations, and single points in four functionals, in PySCF (26 atoms): 7,877 s on 16 vCPUs (Intel Xeon).", "ωB97X-D3(BJ) relaxations and vibrations, and single points in four functionals, in PySCF (2 atoms): 8 s on 4 vCPUs (AMD EPYC).", "search for a reaction's path, with the learned potential OrbMol-v2, 2 runs (28 atoms): 2,423 to 3,483 s each on 16 vCPUs (AMD EPYC).", "ωB97X-D3(BJ) saddle search and vibrations, and single points in four functionals, in PySCF (28 atoms): 25,403 s on 16 vCPUs (Intel Xeon)."]}